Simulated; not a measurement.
{"subject": "Diffusion of Cl in place of Al, with one Al vacancy, along the Σ3 (111)[1-10] symmetric tilt boundary of RhAl (CsCl type)", "series": ["Vacancies, alone or with a guest, diffusing along the Σ3 (111)[1-10] symmetric tilt boundary of RhAl (CsCl type), in which the moving element changes", "Diffusion of Cl in place of Al, with one Al vacancy, along grain boundaries of RhAl (CsCl type), in which the boundary changes"], "method": "Plane-wave PAW r²SCAN, at a cutoff of 450 eV, with no spin–orbit coupling, zero-point energy, tunnelling or entropy. The periodic cell has 112 sites and one defect, 8.4 Å from its images. Its size is fixed, as are the atoms at its second boundary, 12.4 Å away. The perfect crystal's cell has 128 sites, and meshes that are about as dense. The perfect crystal's lowest form was also relaxed in r²SCAN in a cell of 432 sites. That changes its lowest energy by -0.18 eV in r²SCAN, and the segregation energies count from there. PBEsol and RPBE take r²SCAN's change. The perfect crystal's barriers are still the smaller cell's. A learned potential proposed the defect's forms and the hops between them, some of several atoms at once, within about 4.5 Å of the boundary. An optimiser of ours then relaxed on r²SCAN's forces the forms that might be lowest, and the forms and saddles of the lowest routes, aiming at 0.03 eV/Å, on 6 k-points and with a Gaussian smearing of 0.25 eV. Those runs had no spin. Hops in which atoms pass from site to site in a ring round the cell, or that take an antisite about half its width from the rest of the defect, were left out. Each relaxed hop was traced from end to end, in steps that move no atom by more than about 1 Å, so a short one may have no points but its ends and its top. No frequencies were calculated. Each energy is a single point on 39 k-points, with a search for lower electronic states, extrapolated from a smearing of 0.15 eV. There the program solves a few k-points and interpolates to the rest, and the search's trials take a coarser mesh. The other methods are such single points on r²SCAN's deciding structures, on 39 k-points, scaled to their own volume of RhAl: PBEsol (390 eV, lengths × 0.9977) and RPBE (390 eV, lengths × 1.0142). Lengths, charges and moments are r²SCAN's. A route is a chain of hops that carries Cl on without end, at least partly along the named direction, and its migration barrier is its highest point over that defect's lowest form. A guest and its vacancy or extra atom travel together, within about half the cell's width, so routes on which they part are left out. Of the host's atoms only Al was sent from site to site, so forms and routes with antisites weren't sought, though any that turned up count. They could raise or lower the barrier. Each migration barrier counts from the lowest state in its own cell, so where the boundary binds the mover it can have a higher one than the crystal and still carry more.", "known_errors": "In random cases without a gap, a second search, twice as hard and on another potential, changed the easiest direction's value by 0.03 eV on average (2% of the mean value), and by over 0.1 eV in 4 of 32, and the other direction's by 0.02 eV on average (1% of the mean value), and by over 0.1 eV in 3 of 32. In tests, mostly of metals' grain boundaries, a new search in a cell of about twice the area changed the easiest direction's value by 0.15 eV on average (8% of the mean value), and by over 0.1 eV in 7 of 12, and the other direction's by 0.13 eV on average (6% of the mean value), and by over 0.1 eV in 3 of 11. One ordered boundary or interface at 0 K isn't a real one, which is more disordered and has many routes. ", "lab_check": "Too few measurements could be compared to pass or fail our migration barriers in conducting compounds. The mean error of r²SCAN was 1.56 eV for 3 loosely measured activation energies of guests in films of TiN (205% of their size, with all of ours too high). Such measurements disagree widely, and a film may have open gaps between its grains.", "clean_boundary": {"method": "r²SCAN", "crystal": "CsCl type", "sigma": 3, "disorientation_deg": 60.0, "energy_J_m2": 1.667, "excess_volume_A": 0.4, "work_of_separation_J_m2": 3.26, "roomiest_hole_radius_A": 2.08, "roomiest_hole_radius_in_the_bulk_A": 1.67, "repeat_in_coincidence_cells": 1, "found_by": "A search of 989 trials on interatomic potentials, ranked by the learned PET-MAD, varied the grains' slide, the boundary's number of atoms and its repeat, at the crystal's composition. r²SCAN relaxed the lowest candidates, and this is the lowest of those that ended soundly, or the simplest that ties with it."}, "in_the_perfect_crystal": [{"defect": "Cl in place of Al, with one Al vacancy", "searched": {"PET-MAD": {"starts": 20, "forms": 4, "paths": 4}, "r²SCAN": {"forms": 2, "paths": 2}}, "forms": [{"form": "A", "Cl": {"neighbours_A": {"Rh": [2.35, 2.36, 2.36, 2.36]}, "next_atom_beyond_those_A": 3.09, "Voronoi_volume_A3": 16.2, "from_the_nearest_Al_site_A": 0.81, "Bader_charge_e": -0.5}, "emptiest_Al_site_before_it_was_emptied": {"neighbours_A": {"Rh": [2.58, 2.58, 2.58, 2.58, 2.58, 2.58, 2.58, 2.58], "Al": [2.98, 2.98, 2.98, 2.98, 2.98, 2.98]}, "next_atom_beyond_those_A": 4.21, "Voronoi_volume_A3": 13.2}, "nearest_atom_to_that_site_now_A": 2.16, "Cl_to_that_A": 2.16, "over_the_lowest_form_eV": {"r²SCAN": 0.0}}, {"form": "B", "Cl": {"neighbours_A": {"Rh": [2.58, 2.58, 2.67, 2.67, 2.68, 2.68, 2.75, 2.75], "Al": [2.93, 2.94, 2.96, 2.96, 3.04, 3.05]}, "next_atom_beyond_those_A": 4.15, "Voronoi_volume_A3": 14.2, "from_the_nearest_Al_site_A": 0.1, "Bader_charge_e": -0.52}, "emptiest_Al_site_before_it_was_emptied": {"neighbours_A": {"Rh": [2.58, 2.58, 2.58, 2.58, 2.58, 2.58, 2.58, 2.58], "Al": [2.98, 2.98, 2.98, 2.98, 2.98, 2.98]}, "next_atom_beyond_those_A": 4.21, "Voronoi_volume_A3": 13.2}, "nearest_atom_to_that_site_now_A": 2.55, "Cl_to_that_A": 4.12, "over_the_lowest_form_eV": {"r²SCAN": 0.79}}], "main_hops": [{"hop": 1, "between_forms": ["A", "A"], "atoms_that_move_A": [["Cl", 1.35]], "Cl_at_the_top": {"neighbours_A": {"Rh": [2.31, 2.32, 2.32, 2.32]}, "next_atom_beyond_those_A": 3.29, "Voronoi_volume_A3": 17.4, "Bader_charge_e": -0.51}, "top_over_its_two_ends_eV": {"r²SCAN": [0.09, 0.09]}, "top_over_the_lowest_form_eV": {"r²SCAN": 0.09}}, {"hop": 2, "between_forms": ["A", "B"], "atoms_that_move_A": [["Al", 2.89]], "Al_at_the_top": {"neighbours_A": {"Rh": [2.31, 2.31, 2.36, 2.36], "Cl": [2.5]}, "next_atom_beyond_those_A": 3.25, "Voronoi_volume_A3": 16.6, "Bader_charge_e": 2.06}, "top_over_its_two_ends_eV": {"r²SCAN": [2.28, 1.49]}, "top_over_the_lowest_form_eV": {"r²SCAN": 2.28}}], "lowest_route_in_any_direction": {"hops_in_a_repeat": 5, "repeat_A": 2.98, "highest_hop": 2, "migration_barrier_eV": {"r²SCAN": 2.28, "PBEsol": 2.15, "RPBE": 1.99}}}], "at_the_boundary": [{"defect": "Cl in place of Al, with one Al vacancy", "searched": {"PET-MAD": {"starts": 52, "forms": 43, "paths": 817}, "r²SCAN": {"forms": 9, "paths": 8, "further_tops_looked_at": 7}}, "forms": [{"form": "A", "Cl": {"height_A": 0.01, "neighbours_A": {"Rh": [2.58, 2.59, 2.59]}, "next_atom_beyond_those_A": 3.09, "Voronoi_volume_A3": 19.0, "from_the_nearest_Al_site_A": 1.22}, "emptiest_Al_site_before_it_was_emptied": {"height_A": 1.22, "neighbours_A": {"Al": [2.45, 2.85, 2.85, 2.85], "Rh": [2.46, 2.53, 2.53, 2.53, 2.72, 2.72, 2.72]}, "next_atom_beyond_those_A": 3.99, "Voronoi_volume_A3": 13.6}, "nearest_atom_to_that_site_now_A": 1.23, "Cl_to_that_A": 1.23, "over_the_lowest_form_eV": {"r²SCAN": 0.0}}, {"form": "B", "Cl": {"height_A": 1.25, "neighbours_A": {"Rh": [2.31, 2.34, 2.34, 2.69], "Al": [2.38]}, "next_atom_beyond_those_A": 3.22, "Voronoi_volume_A3": 16.8, "from_the_nearest_Al_site_A": 1.11}, "emptiest_Al_site_before_it_was_emptied": {"height_A": 2.71, "neighbours_A": {"Rh": [2.55, 2.55, 2.55, 2.62, 2.62, 2.62, 2.65, 2.71], "Al": [2.85, 2.85, 2.85, 3.01, 3.01, 3.01]}, "next_atom_beyond_those_A": 4.21, "Voronoi_volume_A3": 13.3}, "nearest_atom_to_that_site_now_A": 1.97, "Cl_to_that_A": 1.97, "over_the_lowest_form_eV": {"r²SCAN": 0.14}}, {"form": "C", "Cl": {"height_A": 0.88, "neighbours_A": {"Al": [2.25, 2.65], "Rh": [2.35, 2.44, 2.51]}, "next_atom_beyond_those_A": 2.91, "Voronoi_volume_A3": 15.5, "from_the_nearest_Al_site_A": 0.79}, "emptiest_Al_site_before_it_was_emptied": {"height_A": 2.71, "neighbours_A": {"Rh": [2.55, 2.55, 2.55, 2.62, 2.62, 2.62, 2.65, 2.71], "Al": [2.85, 2.85, 2.85, 3.01, 3.01, 3.01]}, "next_atom_beyond_those_A": 4.21, "Voronoi_volume_A3": 13.3}, "nearest_atom_to_that_site_now_A": 2.52, "Cl_to_that_A": 4.62, "over_the_lowest_form_eV": {"r²SCAN": 1.53}}], "main_hops": [{"hop": 1, "between_forms": ["one that isn't listed", "B"], "atoms_that_move_A": [["Al", 2.78], ["Cl", 1.52], ["Al", 1.3]], "Cl_at_the_top": {"height_A": 1.13, "neighbours_A": {"Al": [2.34, 2.4], "Rh": [2.37, 2.39, 2.41, 2.69]}, "next_atom_beyond_those_A": 3.23, "Voronoi_volume_A3": 14.8}, "top_over_the_lowest_form_eV": {"r²SCAN": 1.76}}, {"hop": 2, "between_forms": ["B", "C"], "atoms_that_move_A": [["Cl", 2.68], ["Al", 2.01]], "Cl_at_the_top": {"height_A": 0.03, "neighbours_A": {"Al": [2.15], "Rh": [2.3, 2.36, 2.43]}, "next_atom_beyond_those_A": 2.78, "Voronoi_volume_A3": 15.9}, "top_over_its_two_ends_eV": {"r²SCAN": [1.7, 0.31]}, "top_over_the_lowest_form_eV": {"r²SCAN": 1.84}}], "lowest_route_along_[1-10]": {"hops_in_a_repeat": 9, "repeat_A": {"[1-10]": 2.11, "[11-2]": 3.65}, "highest_hop": 2, "migration_barrier_eV": {"r²SCAN": 1.84, "PBEsol": 1.82, "RPBE": 1.67}}, "lowest_route_along_[11-2]": {"hops_in_a_repeat": 9, "repeat_A": {"[1-10]": 2.11, "[11-2]": 3.65}, "highest_hop": 2, "migration_barrier_eV": {"r²SCAN": 1.84, "PBEsol": 1.82, "RPBE": 1.67}}}], "result": {"in the perfect crystal": {"migration_barrier_eV": {"r²SCAN": 2.28, "PBEsol": 2.15, "RPBE": 1.99}}, "along [1-10]": {"migration_barrier_eV": {"r²SCAN": 1.84, "PBEsol": 1.82, "RPBE": 1.67}}, "along [11-2]": {"migration_barrier_eV": {"r²SCAN": 1.84, "PBEsol": 1.82, "RPBE": 1.67}}, "segregation_energy_eV_negative_if_bound": {"r²SCAN": -1.87, "PBEsol": -1.75, "RPBE": -1.63}, "easiest_top_over_the_lowest_state_in_the_perfect_crystal_eV": {"r²SCAN": -0.03, "PBEsol": 0.07, "RPBE": 0.04}, "easiest_direction_less_the_perfect_crystal_eV": {"r²SCAN": -0.45, "PBEsol": -0.33, "RPBE": -0.32}, "agreement": "The methods agree on the sign. In r²SCAN, PBEsol and RPBE the migration barrier is lower along the boundary. They span 0.13 eV, or 29% of the largest.", "with_the_segregation_energy_counted": {"about": "That difference plus the segregation energy is the change in the activation energy of the flux that this defect carries, while it's dilute and in equilibrium with the perfect crystal. A strongly bound one soon fills its sites, and then gains less. Another defect may carry more.", "easiest_direction_less_the_perfect_crystal_eV": {"r²SCAN": -2.31, "PBEsol": -2.08, "RPBE": -1.95}, "agreement": "The methods agree on the sign. In r²SCAN, PBEsol and RPBE that flux has a lower activation energy along the boundary. They span 0.36 eV, or 16% of the largest."}, "log10_rates": {"about": "The common logarithm of (kT/h) exp(−E/kT), per second, with that migration barrier as E. The prefactor is assumed, and entropies and correlation are left out, so it may be off by a few powers of ten. It's for a defect that is already there.", "at_100_C": {"easiest direction": {"r²SCAN": -12.0, "PBEsol": -11.7, "RPBE": -9.7, "spread": 2.3}, "perfect crystal": {"r²SCAN": -17.9, "PBEsol": -16.1, "RPBE": -14.0, "spread": 3.9}}, "at_400_C": {"easiest direction": {"r²SCAN": -0.6, "PBEsol": -0.5, "RPBE": 0.6, "spread": 1.2}, "perfect crystal": {"r²SCAN": -3.9, "PBEsol": -2.9, "RPBE": -1.8, "spread": 2.1}}}}, "structures": {"of": "Cl in place of Al, with one Al vacancy, at the boundary, relaxed in r²SCAN", "cell_A": [[8.4246, 0.0, 0.0], [4.2123, 7.2959, 0.0], [0.0, 0.0, 24.8671]], "boundary_at_z_A": 12.43, "symbols": "Rh Rh Rh Rh Rh Rh Rh Rh Rh Rh Rh Rh Al Al Al Al Al Al Al Al Rh Rh Rh Rh Rh Rh Rh Rh Rh Rh Rh Rh Rh Rh Rh Rh Rh Rh Rh Rh Rh Rh Rh Rh Rh Rh Rh Rh Rh Rh Rh Rh Rh Rh Rh Rh Rh Rh Rh Rh Rh Rh Rh Rh Al Al Al Al Al Al Al Al Al Al Al Al Al Al Al Al Al Al Al Al Al Al Al Al Al Al Al Al Al Al Al Al Al Al Al Al Al Al Al Al Al Al Al Al Al Al Cl", "lowest_form_A": [[2.11, 1.22, 0.0], [4.21, 2.43, 1.93], [4.21, 2.43, 22.93], [4.21, 4.86, 0.0], [6.32, 6.08, 1.93], [6.32, 6.08, 22.93], [6.32, 1.22, 0.0], [8.43, 2.43, 1.93], [8.43, 2.43, 22.93], [8.43, 4.86, 0.0], [10.53, 6.08, 1.93], [10.53, 6.08, 22.93], [0.0, 0.0, 1.22], [0.0, 0.0, 23.64], [2.11, 3.65, 1.22], [2.11, 3.65, 23.64], [4.21, 0.0, 1.22], [4.21, 0.0, 23.64], [6.32, 3.65, 1.22], [6.32, 3.65, 23.64], [0.0, 0.0, 3.69], [2.1, 1.21, 5.37], [4.21, 2.43, 7.1], [0.0, -0.0, 8.8], [2.11, 1.22, 10.53], [4.21, 2.44, 12.43], [2.12, 1.22, 14.33], [0.0, -0.0, 16.07], [4.21, 2.43, 17.77], [2.1, 1.21, 19.49], [0.0, 0.0, 21.18], [2.11, 3.65, 3.68], [4.21, 4.87, 5.37], [6.32, 6.08, 7.08], [2.1, 3.65, 8.76], [4.21, 4.85, 10.54], [6.45, 6.0, 12.44], [4.21, 4.85, 14.33], [2.1, 3.65, 16.11], [6.32, 6.08, 17.78], [4.21, 4.87, 19.49], [2.11, 3.65, 21.18], [4.21, 0.0, 3.68], [6.32, 1.21, 5.37], [8.42, 2.44, 7.08], [4.21, -0.01, 8.76], [6.31, 1.22, 10.53], [8.43, 2.59, 12.43], [6.31, 1.22, 14.34], [4.21, -0.01, 16.11], [8.43, 2.43, 17.78], [6.32, 1.21, 19.49], [4.21, 0.0, 21.18], [6.32, 3.65, 3.68], [8.42, 4.86, 5.36], [10.53, 6.08, 7.08], [6.32, 3.65, 8.76], [8.43, 4.86, 10.5], [10.4, 6.0, 12.43], [8.42, 4.86, 14.37], [6.33, 3.65, 16.11], [10.53, 6.08, 17.78], [8.43, 4.86, 19.5], [6.32, 3.65, 21.18], [2.1, 1.22, 2.72], [4.21, 2.43, 4.5], [0.0, -0.0, 6.27], [2.1, 1.21, 7.99], [4.21, 2.43, 9.76], [4.21, 2.43, 15.11], [2.1, 1.21, 16.87], [0.0, -0.0, 18.59], [4.21, 2.43, 20.37], [2.11, 1.22, 22.15], [4.21, 4.86, 2.72], [6.32, 6.08, 4.49], [2.11, 3.65, 6.23], [4.21, 4.87, 7.99], [6.29, 6.1, 9.74], [2.1, 3.65, 11.21], [2.1, 3.65, 13.66], [6.28, 6.1, 15.12], [4.21, 4.87, 16.88], [2.11, 3.65, 18.64], [6.32, 6.08, 20.38], [4.21, 4.86, 22.15], [6.32, 1.22, 2.72], [8.42, 2.43, 4.49], [4.21, 0.0, 6.23], [6.32, 1.21, 7.99], [8.42, 2.39, 9.74], [4.21, -0.0, 11.21], [4.21, -0.0, 13.66], [8.43, 2.39, 15.12], [6.32, 1.21, 16.88], [4.21, 0.0, 18.64], [8.43, 2.43, 20.38], [6.32, 1.22, 22.15], [8.43, 4.86, 2.72], [10.53, 6.08, 4.49], [6.32, 3.64, 6.23], [8.42, 4.86, 7.97], [10.56, 6.1, 9.74], [6.32, 3.65, 11.21], [6.32, 3.65, 13.66], [10.56, 6.1, 15.12], [8.43, 4.86, 16.9], [6.32, 3.64, 18.64], [10.53, 6.08, 20.38], [8.43, 4.86, 22.15], [0.0, -0.0, 12.43]], "top_of_the_easiest_route_A": [[2.11, 1.22, 0.0], [4.21, 2.43, 1.93], [4.21, 2.43, 22.93], [4.21, 4.86, 0.0], [6.32, 6.08, 1.93], [6.32, 6.08, 22.93], [6.32, 1.22, 0.0], [8.43, 2.43, 1.93], [8.43, 2.43, 22.93], [8.43, 4.86, 0.0], [10.53, 6.08, 1.93], [10.53, 6.08, 22.93], [0.0, 0.0, 1.22], [0.0, 0.0, 23.64], [2.11, 3.65, 1.22], [2.11, 3.65, 23.64], [4.21, 0.0, 1.22], [4.21, 0.0, 23.64], [6.32, 3.65, 1.22], [6.32, 3.65, 23.64], [-0.02, 0.02, 3.66], [2.07, 1.25, 5.35], [4.16, 2.48, 7.06], [-0.05, 0.05, 8.68], [2.01, 1.3, 10.59], [4.55, 2.03, 12.6], [2.17, 1.16, 14.33], [0.06, -0.04, 16.14], [4.26, 2.38, 17.81], [2.14, 1.19, 19.51], [0.02, -0.02, 21.19], [2.09, 3.66, 3.68], [4.18, 4.9, 5.34], [6.27, 6.13, 7.04], [2.02, 3.73, 8.85], [4.16, 5.05, 10.41], [6.29, 6.05, 12.44], [4.33, 4.86, 14.49], [2.17, 3.6, 16.08], [6.37, 6.04, 17.8], [4.24, 4.83, 19.52], [2.12, 3.63, 21.18], [4.2, 0.02, 3.67], [6.29, 1.24, 5.34], [8.39, 2.46, 7.05], [4.14, 0.04, 8.72], [6.26, 1.25, 10.42], [8.1, 2.24, 12.45], [6.39, 1.12, 14.46], [4.26, -0.07, 16.13], [8.47, 2.39, 17.8], [6.35, 1.19, 19.52], [4.23, -0.02, 21.19], [6.3, 3.66, 3.67], [8.4, 4.89, 5.35], [10.49, 6.12, 7.05], [6.28, 3.71, 8.72], [8.29, 4.95, 10.5], [10.32, 6.35, 12.31], [8.5, 4.77, 14.29], [6.39, 3.58, 16.13], [10.57, 6.04, 17.8], [8.46, 4.83, 19.51], [6.34, 3.63, 21.19], [2.1, 1.23, 2.72], [4.18, 2.45, 4.51], [-0.03, 0.03, 6.2], [2.09, 1.31, 8.02], [-0.08, 0.08, 11.15], [0.05, -0.05, 13.65], [4.24, 2.36, 15.18], [2.15, 1.18, 16.88], [0.04, -0.04, 18.65], [4.23, 2.41, 20.39], [2.11, 1.21, 22.15], [4.2, 4.87, 2.72], [6.3, 6.1, 4.48], [2.07, 3.68, 6.28], [4.16, 4.86, 7.94], [6.24, 6.18, 9.68], [1.39, 3.66, 11.77], [6.4, 6.04, 15.15], [4.26, 4.82, 16.95], [2.14, 3.61, 18.61], [6.34, 6.06, 20.38], [4.22, 4.86, 22.16], [6.31, 1.22, 2.72], [8.41, 2.45, 4.48], [4.17, 0.04, 6.22], [6.23, 1.28, 7.94], [8.35, 2.48, 9.67], [4.11, 0.1, 11.15], [4.2, -0.15, 13.66], [8.52, 2.38, 15.12], [6.37, 1.16, 16.94], [4.25, -0.04, 18.66], [8.45, 2.41, 20.38], [6.33, 1.21, 22.16], [8.42, 4.87, 2.72], [10.5, 6.1, 4.48], [6.28, 3.68, 6.22], [8.38, 4.9, 7.96], [10.42, 6.13, 9.68], [6.2, 3.64, 11.15], [6.38, 3.61, 13.67], [10.57, 5.98, 15.12], [8.49, 4.8, 16.88], [6.36, 3.62, 18.65], [10.55, 6.06, 20.39], [8.43, 4.86, 22.15], [3.41, 4.02, 12.4]]}, "run_times": ["search for forms and paths on the learned potential PET-MAD (111 atoms): 2,163 s on 16 vCPUs (AMD EPYC).", "r²SCAN relaxations of forms, paths and saddles in the DFT code, 24 runs (111 to 127 atoms): 73 to 1,965 s each on 8 vCPUs (AMD EPYC, AMD EPYC 9755, Intel Xeon).", "search for forms and paths on the learned potential PET-MAD, 16 runs (111 to 127 atoms): 3 to 1,137 s each on 8 vCPUs (AMD EPYC, Intel Xeon).", "r²SCAN single point, with a search for lower electronic states, in the DFT code, 6 runs (111 to 112 atoms): 702 to 839 s each on 8 vCPUs (AMD EPYC 9755, Intel Xeon).", "PBEsol stresses of the perfect crystal, for its lattice, in the DFT code (2 atoms): 10 s on 16 vCPUs (AMD EPYC).", "PBEsol single point, with a search for lower electronic states, in the DFT code, 3 runs (111 to 112 atoms): 175 to 376 s each on 8 vCPUs (AMD EPYC, AMD EPYC 9755, Intel Xeon).", "RPBE stresses of the perfect crystal, for its lattice, in the DFT code (2 atoms): 8 s on 16 vCPUs (AMD EPYC).", "RPBE single point, with a search for lower electronic states, in the DFT code, 3 runs (111 to 112 atoms): 348 to 476 s each on 8 vCPUs (AMD EPYC 9755, Intel Xeon).", "r²SCAN single point, with a search for lower electronic states, in the DFT code, 7 runs (127 to 432 atoms): 33 to 135 s each on one H100.", "PBEsol single point, with a search for lower electronic states, in the DFT code, 3 runs (127 to 128 atoms): 19 to 23 s each on one H100.", "RPBE single point, with a search for lower electronic states, in the DFT code, 3 runs (127 to 128 atoms): 19 to 23 s each on one H100.", "r²SCAN single point, with a search for lower electronic states, in the DFT code (128 atoms): 207 s on 16 vCPUs (AMD EPYC).", "r²SCAN relaxation (127 atoms): 154 s on 8 vCPUs (AMD EPYC).", "r²SCAN relaxation (431 atoms): 17 s on one H100."]}